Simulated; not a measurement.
{"formula": "Fr(NH3)2NH2", "space_group": "C222_1", "property": "band gap", "method": {"name": "HSE06, without phonons or spin–orbit coupling, but for the values that name the coupling", "program": "dft", "known_error": "In our tests on 150 semiconductors to which it gave 1 to 4 eV, HSE06 missed the measured gap by 0.3 eV on average, and was up to about 1 eV too narrow in ionic ones."}, "notes": ["The change that spin–orbit coupling makes to the gap is from HSE06 made self-consistent with it.", "The remaining notes are on the crystal's structure and ground state.", "Nearly all the compounds of Fr from which the hull is built are copies of like elements' compounds, so a missing competing phase is likelier than usual."], "caution": "The crystal's structure or ground state is in some doubt; see the notes after the results.", "structure": {"cell": {"a": 6.331, "b": 10.893, "c": 7.568}, "sites": [["Fr", "4b", 0, 0.0437, 0.25], ["N", "4a", 0.6035, 0, 0], ["N", "8c", 0.3175, 0.2779, 0.411], ["H", "8c", 0.0017, 0.5029, 0.8947], ["H", "8c", 0.1679, 0.3042, 0.4437], ["H", "8c", 0.322, 0.2772, 0.2766], ["H", "8c", 0.163, 0.3126, 0.9511]], "relaxed_in": "r²SCAN+rVV10", "starting_structure": "a guess, made by putting other elements into another crystal's structure, with its cell estimated from like compounds, by learned potentials and a fit to DFT's volumes"}, "values": {"band_gap_eV": 3.38, "gap_type": "direct", "valence_top_at": "Γ", "conduction_bottom_at": "Γ", "least_direct_gap_eV": 3.38, "band_gap_with_spin_orbit_eV": 3.38, "least_direct_gap_with_spin_orbit_eV": 3.38}, "ground_state": {"method": "r²SCAN+rVV10", "program": "dft", "energy_above_hull_meV_per_atom": 19, "band_gap_eV": 2.45, "band_gap_with_spin_orbit_eV": 2.46, "magnetic_order": "none"}, "notes_on_the_results": {"notes": ["The remaining notes are on the crystal's structure and ground state.", "The crystal's relaxation moved far from the starting structure."]}, "run_times": {"this_property": ["HSE06 single point with band energies, 2 runs (24 atoms): 22 s (45 k-points, bands at 5 k-points) and 23 s (3×3×3 k-mesh, bands at 1 k-point) on 16 vCPUs (Intel Xeon).", "HSE06+SOC single point with band energies (24 atoms, 3×3×3 k-mesh, bands at 1 k-point): 5.7 min on 32 vCPUs (Intel Xeon).", "Together these used 3.2 vCPU-hours."]}}